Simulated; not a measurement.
{"series": "Wet etching by HF₂⁻, with 3 further water molecules: M(OH)₂F–OM(OH)₃", "what_changes": "the element M", "about": "These values are gathered from the members' own records, and the series may have further members that aren't given here. A pair of members is compared in the methods that have both. The methods disagree on it if two put it in opposite orders, each by more than any stated margin, and it's otherwise too close to tell if one is within that margin. Signs are counted likewise. A percentage is null where the mean size is within the margin. Agreement between methods doesn't show that they're right.", "quantities": [{"quantity": "the free-energy barrier at 25 °C, in kJ/mol, as the largest rise from the separate reactants, their complex or an intermediate", "methods_and_checks": ["Each cluster is a free molecule, whose name gives the bond that breaks after a dash, or as atoms 1 and 2 of its SMILES, and one step's rate isn't a film's etch rate. The functionals' values are def2-TZVPD single points by PySCF 2.15.1, in SMD water unless another continuum is named, on B3LYP-D4's structures, which a learned potential proposed, and with B3LYP-D4's vibrations. Any CCSD(T) is Psi4 1.11's DLPNO, with MP2's correction to the basis limit and ωB97M-V's solvation. The separate reactants are the cluster alone, and the etchant with its waters, each at 1 mol/L but for water, which is pure. Every method's barrier is along the path whose top is the lowest found by ωB97M-V, though it may start from a minimum beside that path, and every method's highest free energy is on that same path, which needn't be the lowest by the other methods. These calculations missed their check against measurements. ωB97M-V's barriers are 13 kJ/mol (17%) off on average for molecules in water, and order 49 of 53 clearly different pairs rightly, but its differences are about as far off as the measured ones are large. Against films' etch rates it's 27 kJ/mol (30%) off for Si, Ge and their compounds, and 44 (54%) too low for metals' oxides. It orders only 24 of 35 clear pairs of films rightly, and wrongly makes nitride faster than silica in dilute HF, and Ge slower than Si in H₂O₂.", {"for": ["Sn(OH)₂F–OSn(OH)₃", "Ti(OH)₂F–OTi(OH)₃", "Zr(OH)₂F–OZr(OH)₃"], "about": "A metal starts with at most four neighbours here, fewer than it has in many solids, and so may react far more easily than its film. Its levels include its uptake of water, which is taken to be fast, so they aren't like for like with a nonmetal's. It can take up only the case's own few waters, which it shares with any second metal, so it may still have too few."}], "members": [{"member": "Si(OH)₂F–OSi(OH)₃", "note": "Associative.", "ωB97M-V": 41.5, "PBE0-D3(BJ)": 49.7, "r²SCAN-D4": 45.7, "LC-ωPBE-D3(BJ)": 52.4, "CCSD(T)": 50.0, "ωB97M-V in C-PCM": 39.6}, {"member": "Ge(OH)₂F–OGe(OH)₃", "note": "Associative.", "ωB97M-V": 32.9, "PBE0-D3(BJ)": 39.1, "r²SCAN-D4": 29.1, "LC-ωPBE-D3(BJ)": 36.0, "ωB97M-V in C-PCM": 42.0}, {"member": "Sn(OH)₂F–OSn(OH)₃", "note": "Binding first.", "ωB97M-V": 77.5, "r²SCAN-D4": 79.9, "LC-ωPBE-D3(BJ)": 86.2, "ωB97M-V in C-PCM": 76.7}, {"member": "Ti(OH)₂F–OTi(OH)₃", "note": "Binding first.", "ωB97M-V": 54.1, "PBE0-D3(BJ)": 54.3, "r²SCAN-D4": 57.9, "LC-ωPBE-D3(BJ)": 50.2, "ωB97M-V in C-PCM": 65.9}, {"member": "Zr(OH)₂F–OZr(OH)₃", "note": "Binding first.", "ωB97M-V": 57.3, "PBE0-D3(BJ)": 51.3, "r²SCAN-D4": 52.7, "LC-ωPBE-D3(BJ)": 59.6, "ωB97M-V in C-PCM": 70.4}]}, {"quantity": "the path's highest free energy above the separate reactants at 25 °C, in kJ/mol", "methods_and_checks": ["Each cluster is a free molecule, whose name gives the bond that breaks after a dash, or as atoms 1 and 2 of its SMILES, and one step's rate isn't a film's etch rate. The functionals' values are def2-TZVPD single points by PySCF 2.15.1, in SMD water unless another continuum is named, on B3LYP-D4's structures, which a learned potential proposed, and with B3LYP-D4's vibrations. Any CCSD(T) is Psi4 1.11's DLPNO, with MP2's correction to the basis limit and ωB97M-V's solvation. The separate reactants are the cluster alone, and the etchant with its waters, each at 1 mol/L but for water, which is pure. Every method's barrier is along the path whose top is the lowest found by ωB97M-V, though it may start from a minimum beside that path, and every method's highest free energy is on that same path, which needn't be the lowest by the other methods. These calculations missed their check against measurements. ωB97M-V's barriers are 13 kJ/mol (17%) off on average for molecules in water, and order 49 of 53 clearly different pairs rightly, but its differences are about as far off as the measured ones are large. Against films' etch rates it's 27 kJ/mol (30%) off for Si, Ge and their compounds, and 44 (54%) too low for metals' oxides. It orders only 24 of 35 clear pairs of films rightly, and wrongly makes nitride faster than silica in dilute HF, and Ge slower than Si in H₂O₂.", {"for": ["Sn(OH)₂F–OSn(OH)₃", "Ti(OH)₂F–OTi(OH)₃", "Zr(OH)₂F–OZr(OH)₃"], "about": "A metal starts with at most four neighbours here, fewer than it has in many solids, and so may react far more easily than its film. Its levels include its uptake of water, which is taken to be fast, so they aren't like for like with a nonmetal's. It can take up only the case's own few waters, which it shares with any second metal, so it may still have too few."}], "members": [{"member": "Si(OH)₂F–OSi(OH)₃", "ωB97M-V": 41.5, "PBE0-D3(BJ)": 40.8, "r²SCAN-D4": 29.4, "LC-ωPBE-D3(BJ)": 52.4, "CCSD(T)": 50.0, "ωB97M-V in C-PCM": 33.2}, {"member": "Ge(OH)₂F–OGe(OH)₃", "ωB97M-V": 20.8, "PBE0-D3(BJ)": 23.9, "r²SCAN-D4": 0.2, "LC-ωPBE-D3(BJ)": 28.0, "ωB97M-V in C-PCM": 20.1}, {"member": "Sn(OH)₂F–OSn(OH)₃", "ωB97M-V": -77.5, "PBE0-D3(BJ)": -56.5, "r²SCAN-D4": -93.2, "LC-ωPBE-D3(BJ)": -71.0, "ωB97M-V in C-PCM": -98.0}, {"member": "Ti(OH)₂F–OTi(OH)₃", "ωB97M-V": 8.5, "PBE0-D3(BJ)": 19.4, "r²SCAN-D4": -2.3, "LC-ωPBE-D3(BJ)": 20.7, "ωB97M-V in C-PCM": -9.1}, {"member": "Zr(OH)₂F–OZr(OH)₃", "ωB97M-V": -41.7, "PBE0-D3(BJ)": -20.1, "r²SCAN-D4": -46.5, "LC-ωPBE-D3(BJ)": -35.1, "ωB97M-V in C-PCM": -80.0}], "agreement": {"margin": 4.0, "all methods": {"on_each_member's_sign": {"agree": 3, "disagree": 1, "too_close_to_tell": 1}, "on_each_pair's_order": {"agree": 9, "disagree": 0, "too_close_to_tell": 1}}, "PBE0-D3(BJ) against ωB97M-V": {"on_each_member's_sign": {"agree": 5, "disagree": 0}, "on_each_pair's_order": {"agree": 10, "disagree": 0}, "mean_difference": 11.2, "mean_absolute_difference_as_percent_of_the_mean_size": 30.2, "mean_absolute_difference_in_changes_between_members_as_percent_of_their_mean_size": 20.8}, "r²SCAN-D4 against ωB97M-V": {"on_each_member's_sign": {"agree": 3, "disagree": 0, "too_close_to_tell": 2}, "on_each_pair's_order": {"agree": 9, "disagree": 0, "too_close_to_tell": 1}, "mean_difference": -12.8, "mean_absolute_difference_as_percent_of_the_mean_size": 33.7, "mean_absolute_difference_in_changes_between_members_as_percent_of_their_mean_size": 12.1}, "LC-ωPBE-D3(BJ) against ωB97M-V": {"on_each_member's_sign": {"agree": 5, "disagree": 0}, "on_each_pair's_order": {"agree": 10, "disagree": 0}, "mean_difference": 8.68, "mean_absolute_difference_as_percent_of_the_mean_size": 22.8, "mean_absolute_difference_in_changes_between_members_as_percent_of_their_mean_size": 5.2}, "ωB97M-V in C-PCM against ωB97M-V": {"on_each_member's_sign": {"agree": 4, "disagree": 1}, "on_each_pair's_order": {"agree": 10, "disagree": 0}, "mean_difference": -17.1, "mean_absolute_difference_as_percent_of_the_mean_size": 44.9, "mean_absolute_difference_in_changes_between_members_as_percent_of_their_mean_size": 29.1}}}]}